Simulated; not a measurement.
{"material": "F-43m GaSb(100) on P4₂/mbc PdSe(001)", "family": "junctions of semiconductors and insulators", "design": {"substrate": "PdSe", "film": "GaSb", "fit": 1}, "method": "One abrupt interface between two stoichiometric slabs in vacuum, at 0 K, with the film strained to the substrate. Indices are on the axes of each space group's standard setting. Each crystal was relaxed beforehand in r²SCAN+rVV10 in VASP. The learned potential PET-MAD ranked its faces and endings, and with D3 chose the arrangement, and but for magnetic metals and some other magnets set the film's thinning and inner displacements and each slab's far face, which DFT holds as they are. r²SCAN+rVV10 in our DFT code (PAW, 480 eV, dipole correction) relaxed up to 6 Å on each side of the interface, and the same atoms of each slab alone, for up to three pairs of endings. The values are those of the pair with the highest work of separation less the cost of its two cuts, which is the potential's less what the bare slabs gain in DFT. Band edges are those of the unstrained bulk crystals in HSE06, plus any spin–orbit shift from r²SCAN in VASP, lined up by the atoms' potentials in each slab's middle, and followed to the interface along any field there.", "check_against_measurements": {"summary": "The valence offsets were compared with published measurements on 103 pairs, whatever face was measured, and the conduction offsets on 40, many of them derived from measured gaps. They were 0.91 and 0.93 eV off (root mean square). Half of the valence offsets were within 0.38 eV, but 19 missed by over 1 eV, and the worst by 3.9 eV. Sorted afterwards, those with a face that is said to be made neutral by a partly filled plane, or with a warning of a field, did no better than predicting no change, and those with a gap of over 6 eV were about 1.2 eV off. The work and the dipole are unchecked. About a fifth of the library was added after this comparison: most of its magnets, ordered alloys and semimetals, every crystal of over 24 atoms, and those with Pr, Nd or a noble gas.", "properties": {"valence offset": {"bar": "missed, with a mean error in a change of 0.92 eV, against a bar of 0.35 and 1.76 for predicting no change", "least_change_taken_as_resolved": "0.95 eV"}, "conduction offset": {"bar": "missed, with a mean error in a change of 0.70 eV, against a bar of 0.35 and 1.42 for predicting no change", "least_change_taken_as_resolved": "0.95 eV"}}}, "known_limit": "Our DFT code often warns that a k-mesh, which is shifted off Γ, lacks the crystal's symmetry. For 107 bulk crystals with that warning, the HSE06 gaps were within 0.1 eV of VASP's. Its effect on the slabs is untested.", "warnings": ["Only those faces of PdSe that have small cells were tried, so it may have one of lower energy.", "Nothing tests how far the two crystals would react in time, or whether this interface could be grown. Other faces, endings or oxygen contents can give very different values."], "caution": "Some of these results are doubtful; see the notes after them.", "substrate": {"formula": "PdSe", "space_group": "P4_2/mbc", "lattice_lengths_A": [11.649, 11.649, 7.026], "face": "(001)", "cells_in_the_ending": 1, "outer_planes_before_relaxing": "Pd₄, Pd₄Se₈ at 1.7 Å, Se₄ at 1.9 Å (the cut goes through a plane of Pd₈, and leaves it partly filled, with Pd₄)", "on_the_relaxed_bare_face": "each element's outermost atom lies at a depth of 0.0 Å for Pd and 0.9 Å for Se", "hse06_gap_eV": 0.91, "r2scan_rvv10_gap_without_spin_orbit_coupling_eV": 0.36, "spin_orbit_coupling_included": true, "bare_ionisation_energy_eV": 5.74, "bare_electron_affinity_eV": 4.84}, "film": {"formula": "GaSb", "space_group": "F-43m", "lattice_lengths_A": [6.11, 6.11, 6.11], "face": "(100)", "cells_in_the_ending": 2, "outer_planes_before_relaxing": "Ga, Sb₂ at 1.5 Å", "on_the_relaxed_bare_face": "each element's outermost atom lies at a depth of 0.0 Å for Ga and 0.1 Å for Sb", "note": "The lattice lengths are the unstrained crystal's, and the bare levels the strained film's.", "hse06_gap_eV": 0.61, "r2scan_rvv10_gap_without_spin_orbit_coupling_eV": 0.49, "spin_orbit_coupling_included": true, "bare_ionisation_energy_eV": 4.19, "bare_electron_affinity_eV": 3.58}, "fit": "8 cells of GaSb(100) on 1 of PdSe(001), with [001] along [100], in 135.7 Å² and 296 atoms; the film is strained by −4.7% and −4.7% in the plane and +4.5% along its normal", "values": {"valence_offset_eV": 0.65, "conduction_offset_eV": 0.35, "work_of_separation_J_per_m2": 1.68, "shortest_distance_across_A": 2.4, "interface_dipole_eV": -0.9, "alignment": "staggered (type II), with the lower conduction edge in PdSe and the higher valence edge in GaSb"}, "standard_errors": {}, "definitions": {"valence_offset_eV": "The film's valence edge less the substrate's.", "conduction_offset_eV": "The film's conduction edge less the substrate's.", "work_of_separation_J_per_m2": "The energy to part the interface into two relaxed slabs, with the film still strained.", "shortest_distance_across_A": "The shortest distance between an atom of the substrate and one of the film.", "interface_dipole_eV": "How far joining raises the film's levels against the substrate's, from where a common vacuum level puts them."}, "search": ["the learned potential PET-MAD, with D3's dispersion, relaxed 32 placings of 2 pairs of endings, and has a work of separation of 1.63 J/m² for this one", "PdSe ends, before relaxing and in one cell of its face, in Pd₄, Pd₄Se₈ at 1.7 Å, Se₄ at 1.9 Å (the cut goes through a plane of Pd₈, and leaves it partly filled, with Pd₄)", "GaSb(100) is made neutral by a partly filled outer plane, and ends, before relaxing and in 2 cells of its face, in Ga, Sb₂ at 1.5 Å"], "other_endings": ["in the same DFT with GaSb ending in Sb, Ga₂ at 1.5 Å, which ranks 0.61 J/m² behind: valence offset +0.77 eV, conduction offset +0.48 eV, dipole −0.47 eV and work of separation 1.27 J/m², with a bare ionisation energy of 4.50 eV for GaSb and Ga–Pd nearest across (its joined cell's furthest atom, of Sb, moved 2.88 Å; less sure, for a field in a slab, states deep in a bare slab's gap, a rearranged joined cell, a rearranged bare slab and the start of a reaction or of mixing)"], "bonding": "shortest distance across 2.40 Å (Ga–Se, the film's atom first); contacts within 1.17 times their covalent radii and 0.7 Å of both atoms' shortest: Ga–Se 3.7 per nm² at 2.40–2.58 Å, Ga–Pd 3.7 per nm² at 2.48–2.90 Å, Sb–Pd 5.9 per nm² at 2.58–2.94 Å", "structure": {"cell_A": [[11.649, 0.0, 0.0], [0.0, 11.649, 0.0], [0.0, 0.0, 61.44]], "symbols": "Pd Pd Pd Pd Se Se Se Se Pd Pd Pd Pd Se Se Se Se Se Se Se Se Pd Pd Pd Pd Pd Pd Pd Pd Se Se Se Se Pd Pd Pd Pd Se Se Se Se Se Se Se Se Pd Pd Pd Pd Pd Pd Pd Pd Se Se Se Se Pd Pd Pd Pd Se Se Se Se Se Se Se Se Pd Pd Pd Pd Pd Pd Pd Pd Se Se Se Se Pd Pd Pd Pd Se Se Se Se Se Se Se Se Pd Pd Pd Pd Pd Pd Pd Pd Se Se Se Se Pd Pd Pd Pd Se Se Se Se Se Se Se Se Pd Pd Pd Pd Pd Pd Pd Pd Se Se Se Se Pd Pd Pd Pd Se Se Se Se Se Se Se Se Pd Pd Pd Pd Pd Pd Pd Pd Se Se Se Se Pd Pd Pd Pd Se Se Se Se Se Se Se Se Pd Pd Pd Pd Ga Sb Sb Ga Ga Sb Sb Ga Ga Sb Sb Ga Ga Sb Sb Ga Ga Sb Sb Ga Ga Sb Sb Ga Ga Sb Sb Ga Ga Sb Sb Ga Ga Sb Sb Ga Ga Sb Sb Ga Ga Sb Sb Ga Ga Sb Sb Ga Ga Sb Sb Ga Ga Sb Sb Ga Ga Sb Sb Ga Ga Sb Sb Ga Ga Sb Sb Ga Ga Sb Sb Ga Ga Sb Sb Ga Ga Sb Sb Ga Ga Sb Sb Ga Ga Sb Sb Ga Ga Sb Sb Ga Ga Sb Sb Ga Ga Sb Sb Ga Ga Sb Sb Ga Ga Sb Sb Ga Ga Sb Sb Ga Ga Sb Sb Ga Ga Sb Sb Ga Ga Sb Sb Ga Ga Sb Sb Ga", "substrate_atoms": 168, "positions_from_the_learned_potential_A": [[1.31, 11.26, 6.54], [10.36, 0.35, 6.53], [3.19, 8.98, 6.91], [8.45, 2.61, 6.89], [9.54, 10.09, 7.69], [2.1, 1.54, 7.69], [7.83, 4.78, 7.65], [3.82, 6.82, 7.67], [1.35, 7.05, 7.9], [7.15, 10.22, 7.98], [10.29, 4.55, 7.88], [4.48, 1.41, 8.0], [4.73, 10.58, 7.81], [10.53, 6.95, 7.63], [6.91, 1.04, 7.83], [1.12, 4.65, 7.62], [1.15, 9.5, 8.08], [10.49, 2.1, 8.08], [4.58, 3.84, 7.94], [7.07, 7.78, 7.94], [11.02, 10.09, 9.66], [0.62, 1.55, 9.65], [5.3, 7.3, 9.58], [6.36, 4.33, 9.57], [8.98, 7.45, 9.49], [2.67, 4.2, 9.48], [3.09, 9.99, 9.58], [8.55, 1.65, 9.59], [10.39, 2.06, 11.19], [1.26, 9.58, 11.19], [7.14, 7.87, 11.11], [4.52, 3.78, 11.11], [10.33, 4.51, 11.33], [4.52, 1.33, 11.28], [1.32, 7.13, 11.33], [7.12, 10.32, 11.29], [6.96, 1.12, 11.32], [1.12, 4.69, 11.29], [4.68, 10.52, 11.31], [10.53, 6.96, 11.29], [2.11, 1.28, 11.53], [9.54, 10.37, 11.54], [3.77, 7.1, 11.5], [7.88, 4.55, 11.5], [1.51, 11.12, 13.07], [10.14, 0.53, 13.07], [7.34, 6.35, 13.07], [4.31, 5.3, 13.07], [4.16, 8.95, 13.07], [7.48, 2.7, 13.07], [9.99, 8.52, 13.07], [1.66, 3.13, 13.07], [9.59, 10.37, 14.65], [2.06, 1.28, 14.65], [7.89, 4.54, 14.65], [3.76, 7.1, 14.65], [1.31, 7.14, 14.83], [7.14, 10.33, 14.83], [10.33, 4.51, 14.83], [4.51, 1.31, 14.83], [4.7, 10.52, 14.83], [10.52, 6.95, 14.83], [6.95, 1.12, 14.83], [1.12, 4.7, 14.83], [1.28, 9.59, 15.0], [10.37, 2.06, 15.0], [4.54, 3.76, 15.0], [7.1, 7.89, 15.0], [11.12, 10.14, 16.58], [0.53, 1.51, 16.58], [5.3, 7.34, 16.58], [6.35, 4.31, 16.58], [8.95, 7.48, 16.58], [2.7, 4.16, 16.58], [3.13, 9.99, 16.58], [8.52, 1.66, 16.58], [10.37, 2.06, 18.16], [1.28, 9.59, 18.16], [7.1, 7.89, 18.16], [4.54, 3.76, 18.16], [10.33, 4.51, 18.34], [4.51, 1.31, 18.34], [1.31, 7.14, 18.34], [7.14, 10.33, 18.34], [6.95, 1.12, 18.34], [1.12, 4.7, 18.34], [4.7, 10.52, 18.34], [10.52, 6.95, 18.34], [2.06, 1.28, 18.51], [9.59, 10.37, 18.51], [3.76, 7.1, 18.51], [7.89, 4.54, 18.51], [1.51, 11.12, 20.09], [10.14, 0.53, 20.09], [7.34, 6.35, 20.09], [4.31, 5.3, 20.09], [4.16, 8.95, 20.09], [7.48, 2.7, 20.09], [9.99, 8.52, 20.09], [1.66, 3.13, 20.09], [9.59, 10.37, 21.68], [2.06, 1.28, 21.68], [7.89, 4.54, 21.68], [3.76, 7.1, 21.68], [1.31, 7.14, 21.85], [7.14, 10.33, 21.85], [10.33, 4.51, 21.85], [4.51, 1.31, 21.85], [4.7, 10.52, 21.85], [10.52, 6.95, 21.85], [6.95, 1.12, 21.85], [1.12, 4.7, 21.85], [1.28, 9.59, 22.03], [10.37, 2.06, 22.03], [4.54, 3.76, 22.03], [7.1, 7.89, 22.03], [11.12, 10.14, 23.61], [0.53, 1.51, 23.61], [5.3, 7.34, 23.61], [6.35, 4.31, 23.61], [8.95, 7.48, 23.61], [2.7, 4.16, 23.61], [3.13, 9.99, 23.61], [8.52, 1.66, 23.61], [10.36, 2.02, 25.21], [1.28, 9.58, 25.17], [7.11, 7.86, 25.2], [4.54, 3.74, 25.13], [10.34, 4.48, 25.38], [4.49, 1.31, 25.36], [1.32, 7.14, 25.38], [7.13, 10.29, 25.4], [6.93, 1.09, 25.32], [1.13, 4.7, 25.38], [4.69, 10.52, 25.38], [10.53, 6.92, 25.38], [2.04, 1.3, 25.52], [9.59, 10.28, 25.57], [3.77, 7.16, 25.51], [7.89, 4.53, 25.51], [1.49, 11.12, 27.06], [10.03, 0.46, 27.13], [7.42, 6.35, 27.11], [4.32, 5.29, 26.97], [4.23, 8.94, 27.15], [7.48, 2.65, 27.05], [10.04, 8.46, 27.19], [1.6, 3.11, 27.14], [9.53, 10.31, 28.74], [2.0, 1.25, 28.67], [8.01, 4.46, 28.58], [3.86, 7.05, 28.63], [1.36, 7.12, 28.73], [7.11, 10.2, 28.81], [10.49, 4.46, 28.82], [4.42, 1.13, 28.68], [4.62, 10.38, 29.07], [10.59, 6.89, 29.02], [6.83, 0.99, 28.72], [1.31, 4.65, 29.0], [0.98, 9.58, 28.88], [10.24, 1.96, 29.12], [4.6, 3.59, 28.7], [7.41, 7.81, 29.14], [3.17, 4.12, 30.62], [6.17, 4.49, 30.38], [2.75, 9.29, 30.59], [8.83, 3.38, 30.83], [3.25, 3.97, 54.91], [10.81, 11.53, 54.74], [1.51, 2.23, 54.73], [3.25, 1.05, 53.07], [0.33, 3.97, 53.07], [10.52, 2.52, 51.43], [1.8, 11.23, 51.43], [9.07, 3.96, 49.84], [0.33, 1.05, 49.84], [10.52, 11.24, 48.25], [1.79, 2.51, 48.25], [9.07, 1.05, 46.65], [0.33, 9.79, 46.65], [10.52, 2.51, 45.06], [1.79, 11.24, 45.06], [3.24, 3.96, 43.46], [0.33, 1.05, 43.46], [10.52, 11.24, 41.86], [1.79, 2.51, 41.86], [9.07, 1.05, 40.27], [0.33, 3.96, 40.27], [10.52, 2.51, 38.67], [1.79, 11.24, 38.67], [3.24, 3.96, 37.07], [0.33, 1.05, 37.07], [10.56, 11.22, 35.55], [1.81, 2.48, 35.45], [3.23, 1.0, 33.74], [0.31, 4.07, 34.02], [10.58, 2.51, 32.5], [1.72, 11.11, 32.16], [0.42, 1.24, 30.61], [9.07, 3.97, 54.91], [4.99, 11.53, 54.74], [7.34, 2.23, 54.73], [9.07, 1.05, 53.07], [6.16, 3.97, 53.07], [4.69, 2.52, 51.43], [7.63, 11.23, 51.43], [3.24, 3.96, 49.84], [6.16, 1.05, 49.84], [4.7, 11.24, 48.25], [7.61, 2.51, 48.25], [3.24, 1.05, 46.65], [6.16, 9.79, 46.65], [4.7, 2.51, 45.06], [7.61, 11.24, 45.06], [9.07, 3.96, 43.46], [6.16, 1.05, 43.46], [4.7, 11.24, 41.86], [7.61, 2.51, 41.86], [3.24, 1.05, 40.27], [6.16, 3.96, 40.27], [4.7, 2.51, 38.67], [7.61, 11.24, 38.67], [9.07, 3.96, 37.07], [6.16, 1.05, 37.07], [4.7, 11.27, 35.44], [7.66, 2.44, 35.5], [9.08, 0.9, 33.92], [6.14, 3.9, 34.0], [4.68, 2.65, 32.22], [7.91, 11.05, 32.14], [6.96, 1.69, 31.07], [3.25, 9.79, 54.91], [10.81, 5.71, 54.74], [1.51, 8.05, 54.73], [3.25, 6.88, 53.07], [0.33, 9.79, 53.07], [10.52, 8.35, 51.43], [1.8, 5.41, 51.43], [9.07, 9.79, 49.84], [0.33, 6.88, 49.84], [10.52, 5.42, 48.25], [1.79, 8.33, 48.25], [9.07, 6.88, 46.65], [0.33, 3.96, 46.65], [10.52, 8.33, 45.06], [1.79, 5.42, 45.06], [3.24, 9.79, 43.46], [0.33, 6.88, 43.46], [10.52, 5.42, 41.86], [1.79, 8.33, 41.86], [9.07, 6.88, 40.27], [0.33, 9.79, 40.27], [10.52, 8.33, 38.67], [1.79, 5.42, 38.67], [3.24, 9.79, 37.07], [0.33, 6.88, 37.07], [10.44, 5.53, 35.49], [1.76, 8.35, 35.47], [3.29, 6.87, 33.97], [0.2, 9.74, 33.85], [10.23, 8.72, 32.05], [1.83, 5.4, 32.4], [0.89, 7.61, 31.17], [9.07, 9.79, 54.91], [4.99, 5.71, 54.74], [7.34, 8.05, 54.73], [9.07, 6.88, 53.07], [6.16, 9.79, 53.07], [4.69, 8.35, 51.43], [7.63, 5.41, 51.43], [3.24, 9.79, 49.84], [6.16, 6.88, 49.84], [4.7, 5.42, 48.25], [7.61, 8.33, 48.25], [3.24, 6.88, 46.65], [6.16, 3.96, 46.65], [4.7, 8.33, 45.06], [7.61, 5.42, 45.06], [9.07, 9.79, 43.46], [6.16, 6.88, 43.46], [4.7, 5.42, 41.86], [7.61, 8.33, 41.86], [3.24, 6.88, 40.27], [6.16, 9.79, 40.27], [4.7, 8.33, 38.67], [7.61, 5.42, 38.67], [9.07, 9.79, 37.07], [6.16, 6.88, 37.07], [4.72, 5.41, 35.54], [7.58, 8.34, 35.42], [9.13, 7.01, 33.71], [6.2, 9.9, 33.77], [4.55, 8.42, 32.32], [7.71, 5.17, 32.37], [5.62, 6.89, 30.44]], "relaxed_positions_A": [[1.31, 11.26, 6.54], [10.36, 0.35, 6.53], [3.19, 8.98, 6.91], [8.45, 2.61, 6.89], [9.54, 10.09, 7.69], [2.1, 1.54, 7.69], [7.83, 4.78, 7.65], [3.82, 6.82, 7.67], [1.35, 7.05, 7.9], [7.15, 10.22, 7.98], [10.29, 4.55, 7.88], [4.48, 1.41, 8.0], [4.73, 10.58, 7.81], [10.53, 6.95, 7.63], [6.91, 1.04, 7.83], [1.12, 4.65, 7.62], [1.15, 9.5, 8.08], [10.49, 2.1, 8.08], [4.58, 3.84, 7.94], [7.07, 7.78, 7.94], [11.02, 10.09, 9.66], [0.62, 1.55, 9.65], [5.3, 7.3, 9.58], [6.36, 4.33, 9.57], [8.98, 7.45, 9.49], [2.67, 4.2, 9.48], [3.09, 9.99, 9.58], [8.55, 1.65, 9.59], [10.39, 2.06, 11.19], [1.26, 9.58, 11.19], [7.14, 7.87, 11.11], [4.52, 3.78, 11.11], [10.33, 4.51, 11.33], [4.52, 1.33, 11.28], [1.32, 7.13, 11.33], [7.12, 10.32, 11.29], [6.96, 1.12, 11.32], [1.12, 4.69, 11.29], [4.68, 10.52, 11.31], [10.53, 6.96, 11.29], [2.11, 1.28, 11.53], [9.54, 10.37, 11.54], [3.77, 7.1, 11.5], [7.88, 4.55, 11.5], [1.51, 11.12, 13.07], [10.14, 0.53, 13.07], [7.34, 6.35, 13.07], [4.31, 5.3, 13.07], [4.16, 8.95, 13.07], [7.48, 2.7, 13.07], [9.99, 8.52, 13.07], [1.66, 3.13, 13.07], [9.59, 10.37, 14.65], [2.06, 1.28, 14.65], [7.89, 4.54, 14.65], [3.76, 7.1, 14.65], [1.31, 7.14, 14.83], [7.14, 10.33, 14.83], [10.33, 4.51, 14.83], [4.51, 1.31, 14.83], [4.7, 10.52, 14.83], [10.52, 6.95, 14.83], [6.95, 1.12, 14.83], [1.12, 4.7, 14.83], [1.28, 9.59, 15.0], [10.37, 2.06, 15.0], [4.54, 3.76, 15.0], [7.1, 7.89, 15.0], [11.12, 10.14, 16.58], [0.53, 1.51, 16.58], [5.3, 7.34, 16.58], [6.35, 4.31, 16.58], [8.95, 7.48, 16.58], [2.7, 4.16, 16.58], [3.13, 9.99, 16.58], [8.52, 1.66, 16.58], [10.37, 2.06, 18.16], [1.28, 9.59, 18.16], [7.1, 7.89, 18.16], [4.54, 3.76, 18.16], [10.33, 4.51, 18.34], [4.51, 1.31, 18.34], [1.31, 7.14, 18.34], [7.14, 10.33, 18.34], [6.95, 1.12, 18.34], [1.12, 4.7, 18.34], [4.7, 10.52, 18.34], [10.52, 6.95, 18.34], [2.06, 1.28, 18.51], [9.59, 10.37, 18.51], [3.76, 7.1, 18.51], [7.89, 4.54, 18.51], [1.51, 11.12, 20.09], [10.14, 0.53, 20.09], [7.34, 6.35, 20.09], [4.31, 5.3, 20.09], [4.16, 8.95, 20.09], [7.48, 2.7, 20.09], [9.99, 8.52, 20.09], [1.66, 3.13, 20.09], [9.59, 10.37, 21.68], [2.06, 1.28, 21.68], [7.89, 4.54, 21.68], [3.76, 7.1, 21.68], [1.31, 7.14, 21.85], [7.14, 10.33, 21.85], [10.33, 4.51, 21.85], [4.51, 1.31, 21.85], [4.7, 10.52, 21.85], [10.52, 6.95, 21.85], [6.95, 1.12, 21.85], [1.12, 4.7, 21.85], [1.28, 9.59, 22.03], [10.37, 2.06, 22.03], [4.54, 3.76, 22.03], [7.1, 7.89, 22.03], [11.12, 10.14, 23.61], [0.53, 1.51, 23.61], [5.3, 7.34, 23.61], [6.35, 4.31, 23.61], [8.95, 7.48, 23.61], [2.7, 4.16, 23.61], [3.13, 9.99, 23.61], [8.52, 1.66, 23.61], [10.36, 2.03, 25.2], [1.28, 9.58, 25.17], [7.11, 7.86, 25.2], [4.54, 3.75, 25.14], [10.35, 4.48, 25.38], [4.49, 1.31, 25.36], [1.31, 7.14, 25.39], [7.12, 10.29, 25.41], [6.93, 1.09, 25.33], [1.14, 4.7, 25.39], [4.68, 10.52, 25.39], [10.53, 6.92, 25.39], [2.04, 1.3, 25.53], [9.57, 10.27, 25.58], [3.76, 7.18, 25.52], [7.9, 4.53, 25.51], [1.52, 11.1, 27.08], [10.01, 0.46, 27.12], [7.39, 6.33, 27.13], [4.28, 5.3, 26.99], [4.19, 8.97, 27.17], [7.51, 2.65, 27.07], [10.04, 8.45, 27.2], [1.62, 3.13, 27.16], [9.49, 10.32, 28.71], [2.02, 1.26, 28.7], [8.03, 4.46, 28.6], [3.85, 7.07, 28.66], [1.36, 7.13, 28.74], [7.08, 10.22, 28.79], [10.51, 4.42, 28.77], [4.45, 1.15, 28.69], [4.61, 10.39, 29.1], [10.59, 6.85, 29.02], [6.84, 1.0, 28.73], [1.32, 4.66, 29.01], [0.96, 9.6, 28.9], [10.23, 1.93, 29.12], [4.62, 3.61, 28.7], [7.38, 7.82, 29.14], [3.2, 4.14, 30.61], [6.19, 4.42, 30.41], [2.73, 9.26, 30.6], [8.86, 3.4, 30.83], [3.26, 3.97, 54.94], [10.82, 11.53, 54.76], [1.52, 2.23, 54.75], [3.25, 1.06, 53.09], [0.34, 3.97, 53.1], [10.52, 2.52, 51.46], [1.81, 11.24, 51.46], [9.08, 3.97, 49.87], [0.34, 1.05, 49.87], [10.53, 11.25, 48.27], [1.8, 2.51, 48.27], [9.08, 1.05, 46.68], [0.34, 9.79, 46.68], [10.53, 2.51, 45.08], [1.8, 11.25, 45.08], [3.25, 3.97, 43.48], [0.34, 1.05, 43.48], [10.53, 11.25, 41.89], [1.8, 2.51, 41.89], [9.08, 1.05, 40.29], [0.34, 3.97, 40.29], [10.53, 2.51, 38.69], [1.8, 11.25, 38.69], [3.25, 3.97, 37.1], [0.34, 1.05, 37.1], [10.57, 11.22, 35.58], [1.82, 2.47, 35.46], [3.23, 0.98, 33.73], [0.34, 4.08, 34.03], [10.57, 2.52, 32.54], [1.71, 11.06, 32.19], [0.41, 1.23, 30.65], [9.08, 3.97, 54.94], [4.99, 11.53, 54.76], [7.34, 2.23, 54.75], [9.08, 1.06, 53.09], [6.16, 3.97, 53.1], [4.7, 2.52, 51.46], [7.63, 11.24, 51.46], [3.25, 3.97, 49.87], [6.16, 1.05, 49.87], [4.71, 11.25, 48.27], [7.62, 2.51, 48.27], [3.25, 1.05, 46.68], [6.16, 9.79, 46.68], [4.71, 2.51, 45.08], [7.62, 11.25, 45.08], [9.08, 3.97, 43.48], [6.16, 1.05, 43.48], [4.71, 11.25, 41.89], [7.62, 2.51, 41.89], [3.25, 1.05, 40.29], [6.16, 3.97, 40.29], [4.71, 2.51, 38.69], [7.62, 11.25, 38.69], [9.08, 3.97, 37.1], [6.16, 1.05, 37.1], [4.7, 11.27, 35.45], [7.67, 2.43, 35.53], [9.07, 0.88, 33.95], [6.18, 3.92, 34.04], [4.69, 2.7, 32.26], [7.89, 11.07, 32.15], [6.97, 1.72, 31.11], [3.26, 9.79, 54.94], [10.82, 5.71, 54.76], [1.52, 8.05, 54.75], [3.25, 6.88, 53.09], [0.34, 9.79, 53.1], [10.52, 8.35, 51.46], [1.81, 5.41, 51.46], [9.08, 9.79, 49.87], [0.34, 6.88, 49.87], [10.53, 5.42, 48.27], [1.8, 8.33, 48.27], [9.08, 6.88, 46.68], [0.34, 3.97, 46.68], [10.53, 8.33, 45.08], [1.8, 5.42, 45.08], [3.25, 9.79, 43.48], [0.34, 6.88, 43.48], [10.53, 5.42, 41.89], [1.8, 8.33, 41.89], [9.08, 6.88, 40.29], [0.34, 9.79, 40.29], [10.53, 8.33, 38.69], [1.8, 5.42, 38.69], [3.25, 9.79, 37.1], [0.34, 6.88, 37.1], [10.45, 5.52, 35.52], [1.79, 8.33, 35.5], [3.33, 6.89, 33.98], [0.22, 9.71, 33.92], [10.25, 8.7, 32.12], [1.87, 5.41, 32.43], [0.87, 7.58, 31.2], [9.08, 9.79, 54.94], [4.99, 5.71, 54.76], [7.34, 8.05, 54.75], [9.08, 6.88, 53.09], [6.16, 9.79, 53.1], [4.7, 8.35, 51.46], [7.63, 5.41, 51.46], [3.25, 9.79, 49.87], [6.16, 6.88, 49.87], [4.71, 5.42, 48.27], [7.62, 8.33, 48.27], [3.25, 6.88, 46.68], [6.16, 3.97, 46.68], [4.71, 8.33, 45.08], [7.62, 5.42, 45.08], [9.08, 9.79, 43.48], [6.16, 6.88, 43.48], [4.71, 5.42, 41.89], [7.62, 8.33, 41.89], [3.25, 6.88, 40.29], [6.16, 9.79, 40.29], [4.71, 8.33, 38.69], [7.62, 5.42, 38.69], [9.08, 9.79, 37.1], [6.16, 6.88, 37.1], [4.73, 5.42, 35.57], [7.58, 8.35, 35.45], [9.14, 7.02, 33.78], [6.2, 9.9, 33.79], [4.56, 8.43, 32.32], [7.73, 5.19, 32.38], [5.65, 6.84, 30.5]], "largest_force_eV_per_A": 0.01}, "notes_on_the_results": {"warnings": ["Alone, the slab of PdSe has states deep in its gap, as a face that isn't fully reconstructed does. Its bare levels, the dipole and the work may therefore be far from a real surface's, and so may the line-up where the crystals hardly bond.", "Alone, the slab of GaSb has states deep in its gap, as a face that isn't fully reconstructed does. Its bare levels, the dipole and the work may therefore be far from a real surface's, and so may the line-up where the crystals hardly bond.", "The joined cell has rearranged, moving an atom of Pd in PdSe by 3.8 Å, and another search could end elsewhere.", "Alone, the slab of PdSe has rearranged, moving an atom of Pd by 3.2 Å. Its bare levels are that slab's, and the work is measured against it.", "Alone, the slab of GaSb has rearranged, moving an atom of Ga by 1.4 Å. Its bare levels are that slab's, and the work is measured against it."]}, "run_times": ["structure search with the learned potential PET-MAD and D3 (296 atoms): 1,097 s on 16 vCPUs (AMD EPYC).", "r²SCAN+rVV10 potentials and edges of a bulk crystal in our DFT code, 2 runs (2 to 48 atoms): 4 to 15 s each on 16 vCPUs (AMD EPYC).", "HSE06 band edges of a bulk crystal in our DFT code (48 atoms): 32 s on 60 vCPUs (AMD EPYC).", "HSE06 band edges of a bulk crystal in our DFT code (2 atoms): 8 s on 16 vCPUs (AMD EPYC).", "r²SCAN+rVV10 relaxation of a slab in our DFT code, 2 runs (296 atoms): 1,202 to 1,298 s each on 60 vCPUs (AMD EPYC, Intel Xeon).", "r²SCAN+rVV10 single point of a slab in our DFT code, 2 runs (296 atoms): 497 to 697 s each on 60 vCPUs (AMD EPYC, Intel Xeon).", "r²SCAN+rVV10 relaxation of a slab in our DFT code, 3 runs (128 to 168 atoms): 338 to 1,252 s each on 16 vCPUs (AMD EPYC, Intel Xeon).", "r²SCAN+rVV10 single point of a slab in our DFT code, 3 runs (128 to 168 atoms): 105 to 460 s each on 16 vCPUs (AMD EPYC, Intel Xeon).", "r²SCAN+rVV10 relaxation of a slab in our DFT code, with no result as it stopped with an error, 4 runs: 526 to 615 s each on 16 vCPUs (AMD EPYC, Intel Xeon).", "r²SCAN+rVV10 single point of a slab in our DFT code, with no result as it stopped with an error, 4 runs: 614 to 768 s each on 16 vCPUs (AMD EPYC, Intel Xeon)."]}